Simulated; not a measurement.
{"property": "nucleation of a metal on a surface: a small cluster, flat against heaped", "metal": "Cu", "atoms": 3, "substrate": "bare monoclinic ZrO₂(-111)", "series": ["Cu clusters on bare monoclinic ZrO₂(-111), by the number of atoms", "Clusters of 3 atoms on bare monoclinic ZrO₂(-111), by the metal", "Clusters of 3 Cu atoms, by the substrate"], "slab": "The slab was cut from the bulk crystal, with 3 trilayers, of which the lowest is held. Its back is bare and relaxed. Its cell has 108 atoms.", "method": "Plane-wave PAW DFT, with a dipole correction, a 2×2 k-mesh and 0.03 eV of Gaussian smearing, from which the energies are extrapolated to none. r²SCAN+rVV10 (cutoff 570 eV) chose the structures. PBEsol (510 eV) and rev-vdW-DF2 (510 eV) relaxed those again wherever they give a value, with no wider search. All are on r²SCAN+rVV10's lattice. In the DFT code each final energy had a search for lower electronic states with collinear spins, which doesn't try every magnetic order. There is no spin–orbit, zero-point or thermal term, and no vibrations were calculated. The free atom is in each method's lowest state, which needn't be the real atom's.", "search": "The learned potentials PET-MAD-S v1.6.0 and PET-OMat-S v1.0.0 (with D3) and a third one relaxed 370 random, grown and altered starts, and any that split or came within 4.3 Å of its periodic image was dropped. r²SCAN+rVV10 at 450 eV on a 1×1 k-mesh shifted off Γ began to relax 19 of their low structures, and went on with 8, of which 4 had the full settings. A potential also chose some of the relaxations' steps, but every structure here ends on DFT's own forces (at most 0.06 eV/Å, or 0.08 in the other relaxed methods).", "definitions": "A cluster is heaped if an atom sits on top of others, or stands over 1.2 Å above one and clearly further from the slab, so an upright one counts. Any other is called flat, and can be tilted, puckered or even three-dimensional. Either may be a saddle. One under which a bond of the slab has parted counts apart, as reacted. Reactions, alloying and defects weren't searched for. But for their difference, the energies are of the lower of flat and heaped, and a positive binding is a gain.", "known_errors": "This method missed our own marks against measurements. In r²SCAN+rVV10, dimers' binding on metals had a median error of 47% (0.09 eV; always guessing the measured median gives 34%), too strong in 6 of 14, with the right sign in 10 of 11 changes over 0.1 eV. Lone atoms' binding, nearly all on metals, had a median error of 26% (0.53 eV; always guessing the measured median gives 15%), too strong in 21 of 26, with the right sign in 48 of 62 changes over 0.1 eV. Whether the flat cluster of six is the lower gave the observed wetting in 50 of 59 pairs, and wrongly said 'wets' in 9 and 'does not wet' in 0, while guessing that metals alone are wetted gets 50. No nitride, silica or passivated face was among these. A search of twice the effort from another seed, on 25 random pairs of this sort, ended over 0.1 eV lower for 8 of 129 structures and as much higher for 1 (by at most 1.2 eV, or 11% of that one's binding against free atoms). It found 6 forms that the first hadn't, and missed 3. With a denser mesh (and a metal one layer thicker) or a wider sheet, the binding per atom of 12 clusters of four against free atoms moved by at most 0.09 eV (2%). Heaped less flat moved by at most 0.11 eV (10% of its mean size), but for one case whose new search missed the lowest heap, by 2.0 eV.", "energies_eV": {"heaped less flat, for the whole cluster (positive if flat is lower)": {"r²SCAN+rVV10": 0.34, "PBEsol": 0.33, "rev-vdW-DF2": 0.28}, "binding per atom, against lone adatoms": {"r²SCAN+rVV10": 0.86, "PBEsol": 0.98, "rev-vdW-DF2": 0.88}, "binding of the last atom, against a lone adatom": {"r²SCAN+rVV10": 0.89, "PBEsol": 1.02, "rev-vdW-DF2": 0.84}, "energy per atom over the bulk metal": {"r²SCAN+rVV10": 1.65, "PBEsol": 1.65, "rev-vdW-DF2": 1.47}, "binding per atom, against free atoms": {"r²SCAN+rVV10": 2.49, "PBEsol": 2.43, "rev-vdW-DF2": 2.13}}, "agreement_on_the_sign": {"heaped less flat, for the whole cluster (positive if flat is lower)": "all 3 methods agree", "binding per atom, against lone adatoms": "all 3 methods agree"}, "structures_in_r²SCAN+rVV10": {"surface_cell_ang": [[11.97, 0.0], [-4.98, 11.11]], "flat": {"shape": "planar", "raised_atoms": 0, "distances_between_neighbours_ang": [2.29, 2.33, 2.35], "each_atom's_nearest_in_the_slab_ang": ["O 1.89", "O 2.78, Zr 2.88, O 3.09, Zr 3.20", "O 1.98"], "heights_over_the_clean_slab's_highest_atom_but_H_ang": [1.02, 1.17, 0.96], "largest_move_of_a_slab_atom_but_H_ang": 0.44, "bader_charge_e": 0.17, "atoms'_Hirshfeld_moments_muB": [0.2, 0.2, 0.2], "moment_of_the_cell_muB": 1.0, "highest_filled_and_lowest_empty_level_on_the_mesh_from_the_vacuum_eV": [-4.32, -3.54], "binding_within_the_cluster_lifted_off_and_frozen_eV": 3.95, "binding_of_that_frozen_cluster_to_the_slab_eV": 3.52, "distance_to_its_periodic_image_ang": 9.8, "atoms_from_its_middle_ang": ["Cu -0.51 1.22 -0.03", "Cu 1.34 -0.18 0.12", "Cu -0.83 -1.05 -0.09"], "nearest_slab_atoms_ang": ["O -0.40 2.84 -1.02", "O -1.20 -1.86 -1.86", "O -0.52 0.50 -2.64", "O 2.68 -1.83 -1.68", "Zr 0.75 -1.32 -2.45", "Zr -2.51 -0.05 -2.20", "Zr 0.80 2.10 -2.56", "O 2.64 2.10 -1.53", "O -3.10 2.00 -1.61", "Zr 3.80 0.16 -1.90", "O -3.68 -1.67 -1.54", "O 1.95 0.24 -3.19"]}, "heaped": {"shape": "planar", "raised_atoms": 1, "distances_between_neighbours_ang": [2.26, 2.27, 2.33], "each_atom's_nearest_in_the_slab_ang": ["O 1.87", "O 1.89", "O 3.61"], "heights_over_the_clean_slab's_highest_atom_but_H_ang": [1.13, 1.06, 2.68], "largest_move_of_a_slab_atom_but_H_ang": 0.22, "bader_charge_e": 0.14, "atoms'_Hirshfeld_moments_muB": [0.1, 0.2, 0.3], "moment_of_the_cell_muB": 1.0, "highest_filled_and_lowest_empty_level_on_the_mesh_from_the_vacuum_eV": [-3.91, -3.11], "binding_within_the_cluster_lifted_off_and_frozen_eV": 3.97, "binding_of_that_frozen_cluster_to_the_slab_eV": 3.16, "distance_to_its_periodic_image_ang": 10.2, "atoms_from_its_middle_ang": ["Cu -1.19 -0.34 -0.49", "Cu 0.67 0.95 -0.56", "Cu 0.52 -0.61 1.06"], "nearest_slab_atoms_ang": ["O -2.33 -1.35 -1.58", "O 1.45 1.35 -2.24", "Zr -0.64 1.72 -2.95", "Zr 1.88 -0.79 -2.75", "O -2.62 1.16 -2.75", "O 0.65 -2.36 -2.10", "O -0.17 -0.27 -3.54", "Zr -1.19 -2.23 -3.10"]}}, "lone_adatom": {"binding_against_the_free_atom_eV": {"r²SCAN+rVV10": 1.63, "PBEsol": 1.44, "rev-vdW-DF2": 1.24}, "in_r²SCAN+rVV10": {"each_atom's_nearest_in_the_slab_ang": ["O 1.88"], "heights_over_the_clean_slab's_highest_atom_but_H_ang": [0.86], "largest_move_of_a_slab_atom_but_H_ang": 0.34, "bader_charge_e": 0.1, "atoms'_Hirshfeld_moments_muB": [0.6], "moment_of_the_cell_muB": 1.0, "highest_filled_and_lowest_empty_level_on_the_mesh_from_the_vacuum_eV": [-4.63, -3.19]}}, "free_atom's_unpaired_electrons": {"r²SCAN+rVV10": 1.0, "PBEsol": 1.0, "rev-vdW-DF2": 1.0, "HSE06+D3(BJ)": 1.0}, "bulk_metal_cohesive_energy_eV": {"r²SCAN+rVV10": 4.14, "PBEsol": 4.08, "rev-vdW-DF2": 3.6}, "clean_slab_in_r²SCAN+rVV10": {"band_edges_from_the_vacuum_on_a_2x2_mesh_through_Gamma_eV": [-6.85, -2.73]}, "other_runs": "Those of the lone adatom, the clean slab and the other references are in this pair's record of two atoms, and each smaller cluster's in its own.", "run_times": ["relaxations with a learned potential, and not DFT, 4 runs (111 atoms): 1 to 19 s each on one shared H100.", "search for a cluster's structures on the learned potential PET-MAD-S v1.6.0 (111 atoms): 711 s on 8 vCPUs (AMD EPYC).", "search for a cluster's structures on the learned potential PET-OMat-S v1.0.0 (111 atoms): 634 s on 8 vCPUs (AMD EPYC).", "r²SCAN+rVV10 points of a first look at a cluster, in the DFT code, 9 runs (111 atoms): 143 to 452 s each on 8 vCPUs (AMD EPYC, AMD EPYC 9755, Intel Xeon).", "r²SCAN+rVV10 points of a first look at a cluster (first steps chosen on PET-MAD-S v1.6.0, corrected to them), in the DFT code, 6 runs (111 atoms): 199 to 568 s each on 8 vCPUs (AMD EPYC, AMD EPYC 9755, Intel Xeon).", "r²SCAN+rVV10 points of a first look at a cluster (first steps chosen on PET-OMat-S v1.0.0, corrected to them), in the DFT code, 4 runs (111 atoms): 220 to 538 s each on 8 vCPUs (AMD EPYC 9755, Intel Xeon).", "r²SCAN+rVV10 points that relax a cluster, in the DFT code, 4 runs (111 atoms): 295 to 649 s each on 8 vCPUs (AMD EPYC, Intel Xeon).", "r²SCAN+rVV10 points that relax a cluster (first steps chosen on PET-MAD-S v1.6.0, corrected to them), in the DFT code, 2 runs (111 atoms): 171 to 637 s each on 8 vCPUs (AMD EPYC, Intel Xeon).", "r²SCAN+rVV10 points that relax a cluster (first steps chosen on PET-OMat-S v1.0.0, corrected to them), in the DFT code, 2 runs (111 atoms): 248 to 274 s each on 8 vCPUs (AMD EPYC).", "r²SCAN+rVV10 points that relax a cluster, with the search for lower states, in the DFT code, 4 runs (111 atoms): 668 to 3,738 s each on 16 vCPUs (AMD EPYC, Intel Xeon Platinum 8375C).", "r²SCAN+rVV10 points that relax a cluster, with the search for lower states (first steps chosen on PET-OMat-S v1.0.0, corrected to them), in the DFT code (111 atoms): 2,244 s on 16 vCPUs (AMD EPYC 9755).", "PBEsol points that relax a cluster, with the search for lower states, in the DFT code (111 atoms): 349 s on 16 vCPUs (AMD EPYC).", "rev-vdW-DF2 points that relax a cluster, with the search for lower states, in the DFT code (111 atoms): 668 s on 16 vCPUs (Intel Xeon).", "r²SCAN+rVV10 single points of a cluster lifted off its slab, with the search for lower states, in the DFT code, 2 runs (3 atoms): 208 to 252 s each on 8 vCPUs (Intel Xeon).", "PBEsol points that relax a cluster, with the search for lower states (first steps chosen on PET-OMat-S v1.0.0, corrected to them), in the DFT code (111 atoms): 388 s on 16 vCPUs (AMD EPYC).", "rev-vdW-DF2 points that relax a cluster, with the search for lower states (first steps chosen on PET-OMat-S v1.0.0, corrected to them), in the DFT code (111 atoms): 1,088 s on 16 vCPUs (Intel Xeon)."]}